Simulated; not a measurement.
{"formula": "YIr2Al5", "space_group": "Immm", "property": "Bader charges", "method": {"name": "r²SCAN, with Bader's analysis of the density", "program": "our DFT code", "known_error": "In our tests on over 100 crystals, our DFT code's and VASP's mean charges of an element differed by 0.01 e in the median, and by about 0.3 e at most, in perchlorates, where our DFT code's match a calculation with all the electrons."}, "notes": ["Sites are numbered by element in the order of the structure's list, and are given only where an element's atoms differ by 0.05 e or more.", "A Bader charge is not an oxidation state: in a salt it's usually smaller, and in an alloy it also counts how the atoms share the space.", "Our own script averages the atoms' charges, and gives any maximum of the density on a bond between two like atoms of a non-metal or metalloid to those atoms.", "Electrons between the atoms, as in an electride, count as an atom's unless the density has a maximum there.", "The values leave out spin–orbit coupling."], "values": {"mean_charges_e": {"Y": 1.78, "Ir": -4.68, "Al": 1.52}, "charges_of_unlike_sites_e": {"Al1": 1.59, "Al2": 1.5}, "mean_basin_volumes_Å3": {"Y": 16.5, "Ir": 38.6, "Al": 9.5}}, "structure": {"cell": {"a": 3.943, "b": 7.383, "c": 9.705}, "sites": [["Y", "2a", 0, 0, 0], ["Ir", "4j", 0.5, 0, 0.2522], ["Al", "2d", 0.5, 0, 0.5], ["Al", "8l", 0, 0.1884, 0.3435]], "relaxed_in": "r²SCAN", "starting_structure": "a guess, made by putting other elements into a known structure and scaling its cell"}, "ground_state": {"method": "r²SCAN", "program": "our DFT code", "energy_above_hull_meV_per_atom": 140, "magnetic_order": "none"}, "run_times": {"this_property": ["Our DFT code, r²SCAN single point with Bader charges (8 atoms, 640 k-points): 26 s on 4 vCPUs (AMD EPYC)."]}}